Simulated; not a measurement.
{"material": "P6₃/mmc BN(0001) on P2₁2₁2₁ BaGeO₃(001)", "family": "junctions of semiconductors and insulators", "design": {"substrate": "BaGeO3", "film": "BN", "fit": 1}, "method": "One abrupt interface between two stoichiometric slabs in vacuum, at 0 K, with the film strained to the substrate. Indices are on the axes of each space group's standard setting. Each crystal was relaxed beforehand in r²SCAN+rVV10 in VASP. The learned potential PET-MAD ranked its faces and endings, and with D3 chose the arrangement, and but for magnetic metals and some other magnets set the film's thinning and inner displacements and each slab's far face, which DFT holds as they are. r²SCAN+rVV10 in our DFT code (PAW, 480 eV, dipole correction) relaxed up to 6 Å on each side of the interface, and the same atoms of each slab alone, for up to three pairs of endings. The values are those of the pair with the highest work of separation less the cost of its two cuts, which is the potential's less what the bare slabs gain in DFT. Band edges are those of the unstrained bulk crystals in HSE06, plus any spin–orbit shift from r²SCAN in VASP, lined up by the atoms' potentials in each slab's middle, and followed to the interface along any field there.", "check_against_measurements": {"summary": "The valence offsets were compared with published measurements on 103 pairs, whatever face was measured, and the conduction offsets on 40, many of them derived from measured gaps. They were 0.91 and 0.93 eV off (root mean square). Half of the valence offsets were within 0.38 eV, but 19 missed by over 1 eV, and the worst by 3.9 eV. Sorted afterwards, those with a face that is said to be made neutral by a partly filled plane, or with a warning of a field, did no better than predicting no change, and those with a gap of over 6 eV were about 1.2 eV off. The work and the dipole are unchecked. About a fifth of the library was added after this comparison: most of its magnets, ordered alloys and semimetals, every crystal of over 24 atoms, and those with Pr, Nd or a noble gas.", "properties": {"valence offset": {"bar": "missed, with a mean error in a change of 0.92 eV, against a bar of 0.35 and 1.76 for predicting no change", "least_change_taken_as_resolved": "0.95 eV"}, "conduction offset": {"bar": "missed, with a mean error in a change of 0.70 eV, against a bar of 0.35 and 1.42 for predicting no change", "least_change_taken_as_resolved": "0.95 eV"}}}, "warnings": ["Nothing tests how far the two crystals would react in time, or whether this interface could be grown. Other faces, endings or oxygen contents can give very different values."], "substrate": {"formula": "BaGeO3", "space_group": "P2_12_12_1", "lattice_lengths_A": [4.594, 5.7, 12.793], "face": "(001)", "cells_in_the_ending": 1, "outer_planes_before_relaxing": "O, Ba at 0.5 Å, GeO at 1.2 Å, O at 1.6 Å", "on_the_relaxed_bare_face": "each element's outermost atom lies at a depth of 0.0 Å for O, 0.4 Å for Ba and 1.1 Å for Ge", "hse06_gap_eV": 5.51, "r2scan_rvv10_gap_without_spin_orbit_coupling_eV": 4.32, "spin_orbit_coupling_included": true, "bare_ionisation_energy_eV": 6.62, "bare_electron_affinity_eV": 1.11}, "film": {"formula": "BN", "space_group": "P6_3/mmc", "lattice_lengths_A": [2.502, 2.502, 6.471], "face": "(0001)", "cells_in_the_ending": 1, "outer_planes_before_relaxing": "BN, BN at 3.2 Å", "on_the_relaxed_bare_face": "each element's outermost atom lies at a depth of 0.0 Å for N and 0.0 Å for B", "note": "The lattice lengths are the unstrained crystal's, and the bare levels the strained film's.", "hse06_gap_eV": 5.52, "r2scan_rvv10_gap_without_spin_orbit_coupling_eV": 4.72, "spin_orbit_coupling_included": false, "bare_ionisation_energy_eV": 6.41, "bare_electron_affinity_eV": 0.89}, "fit": "15 cells of BN(0001) on 3 of BaGeO₃(001), with [1-210] along [110], in 78.6 Å² and 270 atoms; the film is strained by −0.8% and −2.6% in the plane and −1.2% along its normal", "values": {"valence_offset_eV": 0.16, "conduction_offset_eV": 0.17, "work_of_separation_J_per_m2": 0.36, "shortest_distance_across_A": 2.67, "interface_dipole_eV": -0.05, "alignment": "staggered (type II), with the lower conduction edge in BaGeO₃ and the higher valence edge in BN"}, "standard_errors": {}, "definitions": {"valence_offset_eV": "The film's valence edge less the substrate's.", "conduction_offset_eV": "The film's conduction edge less the substrate's.", "work_of_separation_J_per_m2": "The energy to part the interface into two relaxed slabs, with the film still strained.", "shortest_distance_across_A": "The shortest distance between an atom of the substrate and one of the film.", "interface_dipole_eV": "How far joining raises the film's levels against the substrate's, from where a common vacuum level puts them."}, "search": ["the learned potential PET-MAD, with D3's dispersion, relaxed 32 placings, and has a work of separation of 0.39 J/m² for this one", "BaGeO₃ ends, before relaxing and in one cell of its face, in O, Ba at 0.5 Å, GeO at 1.2 Å, O at 1.6 Å", "BN ends, before relaxing and in one cell of its face, in BN, BN at 3.2 Å"], "other_endings": [], "bonding": "shortest distance across 2.67 Å (B–O, the film's atom first); contacts within 1.17 times their covalent radii and 0.7 Å of both atoms' shortest: B–Ba 3.8 per nm² at 3.27–3.33 Å, N–Ba 2.5 per nm² at 3.32–3.33 Å", "structure": {"cell_A": [[4.594, 5.7, 0.0], [-9.187, 5.7, 0.0], [0.0, 0.0, 50.4]], "symbols": "O Ba O Ge O O Ge O Ba O O Ba O Ge O O Ge O Ba O O Ba O Ge O O Ge O Ba O O Ba O Ge O O Ge O Ba O O Ba O Ge O O Ge O Ba O O Ba O Ge O O Ge O Ba O O Ba O Ge O O Ge O Ba O O Ba O Ge O O Ge O Ba O O Ba O Ge O O Ge O Ba O B N B N B N B N B N B N B N B N B N B N B N B N B N B N B N B N B N B N B N B N B N B N B N B N B N B N B N B N B N B N B N B N B N B N B N B N B N B N B N B N B N B N B N B N B N B N B N B N B N B N B N B N B N B N B N B N B N B N B N B N B N B N B N B N B N B N B N B N B N B N B N B N B N B N B N B N B N B N B N B N B N B N B N B N B N B N B N B N B N B N", "substrate_atoms": 90, "positions_from_the_learned_potential_A": [[-8.11, 5.24, 7.1], [-1.29, 6.71, 7.51], [-3.52, 8.0, 8.04], [-3.81, 9.69, 8.22], [-5.61, 4.01, 8.56], [-3.31, 10.13, 9.92], [-6.13, 4.56, 10.19], [-1.24, 6.27, 10.27], [-3.6, 7.5, 10.99], [-1.19, 9.2, 11.49], [-3.42, 6.34, 13.37], [-5.63, 4.67, 13.84], [-3.4, 9.15, 14.5], [-3.11, 7.45, 14.65], [-1.32, 7.35, 14.96], [-3.62, 6.9, 16.29], [-0.81, 6.8, 16.61], [-5.69, 5.1, 16.75], [-3.34, 9.58, 17.41], [-1.13, 7.91, 17.88], [-8.08, 5.05, 19.77], [-1.29, 6.73, 20.24], [-3.53, 7.97, 20.97], [-3.83, 9.68, 21.06], [-5.6, 4.11, 21.34], [-3.31, 10.22, 22.69], [-6.11, 4.54, 23.04], [-1.21, 6.23, 23.2], [-3.57, 7.49, 23.7], [-1.22, 8.99, 24.16], [1.08, 5.24, 7.1], [-5.88, 6.71, 7.51], [1.07, 2.3, 8.04], [0.78, 3.98, 8.22], [-5.61, 9.71, 8.56], [1.28, 4.43, 9.92], [3.06, 4.56, 10.19], [-5.83, 6.27, 10.27], [1.0, 1.8, 10.99], [-5.78, 9.2, 11.49], [-8.02, 6.34, 13.37], [3.55, 4.67, 13.84], [1.2, 3.45, 14.5], [-7.7, 7.45, 14.65], [-5.92, 7.35, 14.96], [-8.21, 6.9, 16.29], [-5.4, 6.8, 16.61], [3.49, 5.1, 16.75], [1.26, 3.88, 17.41], [-5.72, 7.91, 17.88], [1.11, 5.05, 19.77], [-5.89, 6.74, 20.24], [1.07, 2.27, 20.96], [0.77, 3.97, 21.06], [-5.61, 9.8, 21.34], [1.29, 4.51, 22.7], [3.08, 4.55, 23.04], [-5.8, 6.22, 23.24], [1.03, 1.79, 23.72], [-5.81, 9.02, 24.17], [-3.52, 5.24, 7.1], [-1.29, 1.01, 7.51], [-3.52, 2.3, 8.04], [-3.81, 3.98, 8.22], [-1.01, 4.01, 8.56], [-3.31, 4.43, 9.92], [-1.53, 4.56, 10.19], [3.35, 6.27, 10.27], [1.0, 7.5, 10.99], [-1.19, 3.5, 11.49], [1.17, 6.34, 13.37], [-1.04, 4.67, 13.84], [-3.4, 3.45, 14.5], [1.49, 7.45, 14.65], [-1.32, 1.65, 14.96], [0.98, 6.9, 16.29], [-0.81, 1.1, 16.61], [-1.1, 5.1, 16.75], [-3.34, 3.88, 17.41], [-1.13, 2.21, 17.88], [-3.49, 5.05, 19.77], [-1.29, 1.04, 20.25], [-3.53, 2.27, 20.96], [-3.83, 3.98, 21.07], [-1.01, 4.09, 21.34], [-3.3, 4.51, 22.7], [-1.5, 4.54, 23.03], [3.38, 6.24, 23.22], [1.02, 7.5, 23.71], [-1.21, 3.31, 24.17], [-0.92, 3.72, 43.3], [-2.04, 4.6, 43.29], [-2.03, 4.61, 39.99], [-0.91, 3.73, 40.0], [-0.91, 3.72, 36.69], [-2.03, 4.6, 36.69], [-2.03, 4.6, 33.5], [-0.91, 3.71, 33.5], [-0.92, 3.71, 30.21], [-2.04, 4.59, 30.21], [-2.02, 4.6, 26.96], [-0.9, 3.72, 27.06], [1.53, 3.34, 43.3], [0.41, 4.22, 43.29], [0.42, 4.23, 39.99], [1.54, 3.35, 40.0], [1.54, 3.34, 36.69], [0.42, 4.22, 36.69], [0.42, 4.22, 33.5], [1.54, 3.33, 33.5], [1.53, 3.33, 30.21], [0.41, 4.21, 30.21], [0.43, 4.22, 26.95], [1.55, 3.34, 26.95], [-4.29, 6.38, 43.3], [-5.41, 7.26, 43.29], [-5.4, 7.27, 39.99], [-4.27, 6.39, 40.0], [-4.28, 6.38, 36.69], [-5.4, 7.26, 36.69], [-5.4, 7.26, 33.5], [-4.28, 6.37, 33.5], [-4.29, 6.37, 30.2], [-5.41, 7.25, 30.2], [-5.39, 7.27, 26.96], [-4.27, 6.38, 26.89], [-1.84, 6.0, 43.3], [-2.96, 6.88, 43.29], [-2.95, 6.89, 39.99], [-1.82, 6.01, 40.0], [-1.83, 6.0, 36.69], [-2.95, 6.88, 36.69], [-2.95, 6.88, 33.5], [-1.83, 5.99, 33.5], [-1.84, 5.99, 30.2], [-2.96, 6.87, 30.2], [-2.94, 6.88, 26.9], [-1.82, 6.0, 26.9], [0.61, 5.62, 43.3], [-0.51, 6.5, 43.29], [-0.5, 6.51, 39.99], [0.63, 5.63, 40.0], [0.62, 5.62, 36.69], [-0.5, 6.5, 36.69], [-0.5, 6.5, 33.5], [0.62, 5.61, 33.5], [0.61, 5.61, 30.2], [-0.51, 6.49, 30.2], [-0.49, 6.5, 26.86], [0.63, 5.62, 26.85], [3.06, 5.24, 43.3], [1.94, 6.12, 43.29], [1.95, 6.13, 39.99], [3.08, 5.25, 40.0], [3.07, 5.24, 36.69], [1.95, 6.12, 36.69], [1.95, 6.12, 33.5], [3.07, 5.23, 33.5], [3.06, 5.23, 30.2], [1.94, 6.11, 30.2], [1.97, 6.12, 26.87], [3.08, 5.24, 26.89], [-5.21, 8.66, 43.3], [2.86, 3.84, 43.29], [2.87, 3.85, 39.99], [-5.19, 8.67, 40.0], [-5.2, 8.66, 36.69], [2.87, 3.84, 36.69], [2.87, 3.84, 33.5], [-5.2, 8.65, 33.5], [-5.21, 8.65, 30.2], [2.86, 3.83, 30.21], [2.89, 3.84, 26.91], [-5.18, 8.66, 27.0], [-2.76, 8.28, 43.3], [-3.88, 9.16, 43.29], [-3.86, 9.17, 39.99], [-2.74, 8.29, 40.0], [-2.75, 8.28, 36.69], [-3.87, 9.16, 36.69], [-3.87, 9.15, 33.5], [-2.75, 8.27, 33.5], [-2.76, 8.27, 30.19], [-3.88, 9.15, 30.2], [-3.86, 9.17, 26.89], [-2.74, 8.28, 26.82], [-0.31, 7.9, 43.3], [-1.43, 8.78, 43.29], [-1.41, 8.79, 39.99], [-0.29, 7.91, 40.0], [-0.3, 7.9, 36.69], [-1.42, 8.78, 36.69], [-1.42, 8.78, 33.5], [-0.3, 7.89, 33.5], [-0.31, 7.89, 30.19], [-1.43, 8.77, 30.18], [-1.41, 8.79, 26.79], [-0.28, 7.9, 26.81], [-2.45, 1.82, 43.3], [-3.57, 2.7, 43.29], [-3.56, 2.71, 39.99], [-2.44, 1.83, 40.0], [-2.44, 1.82, 36.69], [-3.56, 2.7, 36.69], [-3.57, 2.7, 33.5], [-2.45, 1.81, 33.5], [-2.45, 1.81, 30.19], [-3.57, 2.69, 30.19], [-3.55, 2.71, 26.89], [-2.43, 1.82, 26.86], [-0.0, 1.44, 43.3], [-1.12, 2.32, 43.29], [-1.11, 2.33, 39.99], [0.01, 1.45, 40.0], [0.01, 1.44, 36.69], [-1.11, 2.32, 36.69], [-1.12, 2.31, 33.5], [0.0, 1.43, 33.5], [-0.0, 1.43, 30.2], [-1.12, 2.31, 30.2], [-1.1, 2.33, 26.92], [0.02, 1.45, 26.87], [-3.68, 10.56, 43.3], [4.39, 5.74, 43.29], [4.4, 5.75, 39.99], [-3.66, 10.57, 40.0], [-3.67, 10.56, 36.69], [4.4, 5.74, 36.69], [4.4, 5.74, 33.5], [-3.67, 10.55, 33.5], [-3.68, 10.55, 30.19], [4.39, 5.73, 30.19], [4.41, 5.74, 26.87], [-3.65, 10.56, 26.84], [-5.82, 4.48, 43.3], [-6.94, 5.36, 43.29], [-6.93, 5.37, 39.99], [-5.81, 4.49, 40.0], [-5.81, 4.48, 36.69], [-6.93, 5.36, 36.69], [-6.93, 5.36, 33.5], [-5.81, 4.47, 33.5], [-5.82, 4.47, 30.19], [-6.94, 5.35, 30.19], [-6.92, 5.36, 26.9], [-5.8, 4.48, 26.92], [-3.37, 4.1, 43.3], [-4.49, 4.98, 43.29], [-4.48, 4.99, 39.99], [-3.36, 4.11, 40.0], [-3.36, 4.1, 36.69], [-4.48, 4.98, 36.69], [-4.48, 4.97, 33.5], [-3.36, 4.09, 33.5], [-3.37, 4.09, 30.2], [-4.49, 4.97, 30.19], [-4.47, 4.98, 26.91], [-3.35, 4.1, 26.92], [-6.74, 6.76, 43.3], [1.33, 1.94, 43.29], [1.34, 1.95, 39.99], [-6.72, 6.77, 40.0], [-6.73, 6.76, 36.69], [1.34, 1.94, 36.69], [1.33, 1.93, 33.5], [-6.73, 6.75, 33.5], [-6.74, 6.75, 30.2], [1.33, 1.93, 30.2], [1.35, 1.95, 26.96], [-6.72, 6.76, 26.94]], "relaxed_positions_A": [[-8.11, 5.24, 7.1], [-1.29, 6.71, 7.51], [-3.52, 8.0, 8.04], [-3.81, 9.69, 8.22], [-5.61, 4.01, 8.56], [-3.31, 10.13, 9.92], [-6.13, 4.56, 10.19], [-1.24, 6.27, 10.27], [-3.6, 7.5, 10.99], [-1.19, 9.2, 11.49], [-3.42, 6.34, 13.37], [-5.63, 4.67, 13.84], [-3.4, 9.15, 14.5], [-3.11, 7.45, 14.65], [-1.32, 7.35, 14.96], [-3.62, 6.9, 16.29], [-0.81, 6.8, 16.61], [-5.69, 5.1, 16.75], [-3.34, 9.58, 17.41], [-1.13, 7.91, 17.88], [-8.09, 5.05, 19.76], [-1.3, 6.73, 20.25], [-3.54, 7.97, 20.95], [-3.83, 9.67, 21.05], [-5.61, 4.1, 21.33], [-3.31, 10.22, 22.68], [-6.11, 4.55, 23.02], [-1.22, 6.24, 23.18], [-3.58, 7.49, 23.72], [-1.22, 9.0, 24.14], [1.08, 5.24, 7.1], [-5.88, 6.71, 7.51], [1.07, 2.3, 8.04], [0.78, 3.98, 8.22], [-5.61, 9.71, 8.56], [1.28, 4.43, 9.92], [3.06, 4.56, 10.19], [-5.83, 6.27, 10.27], [1.0, 1.8, 10.99], [-5.78, 9.2, 11.49], [-8.02, 6.34, 13.37], [3.55, 4.67, 13.84], [1.2, 3.45, 14.5], [-7.7, 7.45, 14.65], [-5.92, 7.35, 14.96], [-8.21, 6.9, 16.29], [-5.4, 6.8, 16.61], [3.49, 5.1, 16.75], [1.26, 3.88, 17.41], [-5.72, 7.91, 17.88], [1.1, 5.05, 19.76], [-5.89, 6.73, 20.25], [1.06, 2.26, 20.95], [0.76, 3.97, 21.05], [-5.61, 9.8, 21.33], [1.28, 4.52, 22.68], [3.08, 4.55, 23.02], [-5.81, 6.23, 23.21], [1.02, 1.8, 23.72], [-5.81, 9.02, 24.16], [-3.52, 5.24, 7.1], [-1.29, 1.01, 7.51], [-3.52, 2.3, 8.04], [-3.81, 3.98, 8.22], [-1.01, 4.01, 8.56], [-3.31, 4.43, 9.92], [-1.53, 4.56, 10.19], [3.35, 6.27, 10.27], [1.0, 7.5, 10.99], [-1.19, 3.5, 11.49], [1.17, 6.34, 13.37], [-1.04, 4.67, 13.84], [-3.4, 3.45, 14.5], [1.49, 7.45, 14.65], [-1.32, 1.65, 14.96], [0.98, 6.9, 16.29], [-0.81, 1.1, 16.61], [-1.1, 5.1, 16.75], [-3.34, 3.88, 17.41], [-1.13, 2.21, 17.88], [-3.49, 5.05, 19.76], [-1.3, 1.04, 20.25], [-3.54, 2.26, 20.95], [-3.83, 3.97, 21.05], [-1.02, 4.09, 21.32], [-3.31, 4.51, 22.68], [-1.51, 4.55, 23.02], [3.37, 6.24, 23.19], [1.01, 7.49, 23.72], [-1.21, 3.32, 24.15], [-0.94, 3.73, 43.23], [-2.06, 4.62, 43.23], [-2.04, 4.63, 39.93], [-0.92, 3.75, 39.93], [-0.93, 3.74, 36.63], [-2.05, 4.62, 36.63], [-2.05, 4.61, 33.43], [-0.93, 3.73, 33.43], [-0.92, 3.71, 30.21], [-2.04, 4.58, 30.21], [-2.01, 4.6, 26.98], [-0.9, 3.72, 27.07], [1.51, 3.35, 43.23], [0.39, 4.24, 43.23], [0.41, 4.25, 39.93], [1.53, 3.37, 39.93], [1.52, 3.36, 36.63], [0.4, 4.24, 36.63], [0.4, 4.23, 33.43], [1.52, 3.35, 33.43], [1.53, 3.33, 30.21], [0.41, 4.21, 30.21], [0.43, 4.22, 26.95], [1.55, 3.34, 26.95], [-4.31, 6.39, 43.23], [-5.43, 7.28, 43.23], [-5.41, 7.29, 39.93], [-4.29, 6.41, 39.93], [-4.3, 6.4, 36.63], [-5.42, 7.28, 36.63], [-5.42, 7.27, 33.43], [-4.3, 6.39, 33.43], [-4.29, 6.36, 30.2], [-5.41, 7.24, 30.2], [-5.39, 7.27, 26.96], [-4.27, 6.39, 26.91], [-1.86, 6.01, 43.23], [-2.98, 6.9, 43.23], [-2.96, 6.91, 39.93], [-1.84, 6.03, 39.93], [-1.85, 6.02, 36.63], [-2.97, 6.9, 36.63], [-2.97, 6.89, 33.43], [-1.85, 6.01, 33.43], [-1.84, 5.98, 30.2], [-2.96, 6.87, 30.19], [-2.93, 6.88, 26.92], [-1.82, 6.0, 26.93], [0.59, 5.63, 43.23], [-0.53, 6.52, 43.23], [-0.51, 6.53, 39.93], [0.61, 5.65, 39.93], [0.6, 5.64, 36.63], [-0.52, 6.52, 36.63], [-0.52, 6.51, 33.43], [0.6, 5.63, 33.43], [0.61, 5.6, 30.2], [-0.51, 6.48, 30.19], [-0.49, 6.5, 26.87], [0.63, 5.62, 26.85], [3.04, 5.25, 43.23], [1.92, 6.14, 43.23], [1.94, 6.15, 39.93], [3.06, 5.27, 39.93], [3.05, 5.26, 36.63], [1.93, 6.14, 36.63], [1.93, 6.13, 33.43], [3.05, 5.25, 33.43], [3.06, 5.22, 30.19], [1.94, 6.11, 30.19], [1.97, 6.12, 26.87], [3.08, 5.24, 26.88], [-5.23, 8.67, 43.23], [2.84, 3.86, 43.23], [2.86, 3.87, 39.93], [-5.21, 8.69, 39.93], [-5.22, 8.68, 36.63], [2.85, 3.86, 36.63], [2.85, 3.85, 33.43], [-5.22, 8.67, 33.43], [-5.21, 8.64, 30.2], [2.86, 3.83, 30.21], [2.89, 3.84, 26.91], [-5.18, 8.66, 27.01], [-2.78, 8.29, 43.23], [-3.9, 9.18, 43.23], [-3.88, 9.19, 39.93], [-2.76, 8.31, 39.93], [-2.77, 8.3, 36.63], [-3.89, 9.18, 36.63], [-3.89, 9.17, 33.43], [-2.77, 8.29, 33.43], [-2.76, 8.27, 30.19], [-3.88, 9.15, 30.19], [-3.86, 9.17, 26.9], [-2.74, 8.28, 26.83], [-0.33, 7.91, 43.23], [-1.45, 8.8, 43.23], [-1.43, 8.81, 39.93], [-0.31, 7.93, 39.93], [-0.32, 7.92, 36.63], [-1.44, 8.8, 36.63], [-1.44, 8.79, 33.43], [-0.32, 7.91, 33.43], [-0.31, 7.88, 30.18], [-1.43, 8.76, 30.18], [-1.4, 8.79, 26.8], [-0.28, 7.9, 26.83], [-2.47, 1.83, 43.23], [-3.59, 2.72, 43.23], [-3.58, 2.73, 39.93], [-2.45, 1.85, 39.93], [-2.46, 1.84, 36.63], [-3.58, 2.72, 36.63], [-3.58, 2.71, 33.43], [-2.46, 1.83, 33.43], [-2.45, 1.8, 30.19], [-3.57, 2.68, 30.18], [-3.55, 2.71, 26.91], [-2.43, 1.83, 26.87], [-0.02, 1.45, 43.23], [-1.14, 2.34, 43.23], [-1.13, 2.35, 39.93], [-0.0, 1.47, 39.93], [-0.01, 1.46, 36.63], [-1.13, 2.34, 36.63], [-1.13, 2.33, 33.43], [-0.01, 1.45, 33.43], [0.0, 1.43, 30.2], [-1.12, 2.31, 30.2], [-1.1, 2.34, 26.93], [0.02, 1.45, 26.88], [-3.7, 10.57, 43.23], [4.37, 5.76, 43.23], [4.39, 5.77, 39.93], [-3.68, 10.59, 39.93], [-3.68, 10.58, 36.63], [4.38, 5.76, 36.63], [4.38, 5.75, 33.43], [-3.69, 10.57, 33.43], [-3.67, 10.54, 30.19], [4.39, 5.73, 30.19], [4.41, 5.74, 26.87], [-3.65, 10.57, 26.85], [-5.84, 4.49, 43.23], [-6.96, 5.38, 43.23], [-6.94, 5.39, 39.93], [-5.82, 4.51, 39.93], [-5.83, 4.5, 36.63], [-6.95, 5.38, 36.63], [-6.95, 5.37, 33.43], [-5.83, 4.49, 33.43], [-5.82, 4.46, 30.18], [-6.94, 5.34, 30.19], [-6.92, 5.36, 26.9], [-5.8, 4.49, 26.93], [-3.39, 4.11, 43.23], [-4.51, 5.0, 43.23], [-4.49, 5.01, 39.93], [-3.37, 4.13, 39.93], [-3.38, 4.12, 36.63], [-4.5, 5.0, 36.63], [-4.5, 4.99, 33.43], [-3.38, 4.11, 33.43], [-3.37, 4.08, 30.19], [-4.49, 4.96, 30.19], [-4.47, 4.98, 26.93], [-3.35, 4.11, 26.94], [-6.76, 6.77, 43.23], [1.31, 1.96, 43.23], [1.32, 1.97, 39.93], [-6.74, 6.79, 39.93], [-6.75, 6.78, 36.63], [1.32, 1.96, 36.63], [1.32, 1.95, 33.43], [-6.75, 6.77, 33.43], [-6.74, 6.74, 30.2], [1.33, 1.93, 30.2], [1.35, 1.95, 26.97], [-6.72, 6.77, 26.94]], "largest_force_eV_per_A": 0.071}, "run_times": ["structure search with the learned potential PET-MAD and D3 (270 atoms): 1,466 s on 16 vCPUs (AMD EPYC).", "r²SCAN+rVV10 potentials and edges of a bulk crystal in our DFT code, 2 runs (4 to 20 atoms): 3 to 19 s each on 16 vCPUs (AMD EPYC).", "HSE06 band edges of a bulk crystal in our DFT code (20 atoms): 12 s on 60 vCPUs (AMD EPYC).", "HSE06 band edges of a bulk crystal in our DFT code (4 atoms): 4 s on 16 vCPUs (AMD EPYC).", "r²SCAN+rVV10 relaxation of a slab in our DFT code, 3 runs (90 to 270 atoms): 103 to 528 s each on 16 vCPUs (Intel Xeon).", "r²SCAN+rVV10 single point of a slab in our DFT code, 3 runs (90 to 270 atoms): 52 to 259 s each on 16 vCPUs (Intel Xeon)."]}